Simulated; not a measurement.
{"reaction": "RhCl3 + SiH2Cl2 → RhHCl2 + SiHCl3", "what": "Exchange of ligands in the gas: Cl on Rh changes places with H on the Si of SiH2Cl2.", "about": "One reaction of two uncharged molecules in the gas. The first is a precursor for atomic layer or chemical vapour deposition, a fragment of one or the product of its earlier exchanges, and the other a co-reactant, etchant, by-product or radical that it may meet. Such reactions run where doses overlap, and are only analogues of those on a surface. The reaction was listed by rule, so the same pair may react faster in another way, and its molecules may never have been made. Each is taken as a monomer, though some, such as BH3 and many of Al's, dimerise. Formulas show which atoms are joined, and no multiple bonds.", "method": {"program": "PySCF 2.15.1, in Gaussian basis sets with density fitting. Elements beyond Kr have scalar-relativistic core potentials, and lighter ones no relativity.", "search": "The learned potential OrbMol-v2 searched each molecule's shapes, conformers and spins. It sought the path from random guesses with the bonds half made, and by drawing the free molecules together, and followed each saddle down on both sides. Isomers of one complex are taken to interconvert freely.", "structures": "The lowest few forms of each molecule and the lowest path's saddles were relaxed in ωB97X-D3(BJ), in def2-TZVP with def2-SVP on C and H. So were that path's intermediates, and the reactants' complex and the deepest one where the potential binds them by over 34 kJ/mol, in one whole spin. That functional also gave the harmonic vibrations (by finite differences), the dipoles, the Mayer bond orders and the Hirshfeld charges, whose free atoms are spherical, spin-restricted Hartree–Fock ones.", "energies": "Single points on those structures in def2-TZVPD, with no counterpoise correction. ωB97M-V is the main method, and each molecule has the spin that is lowest in it. Open shells are unrestricted, and so is a singlet saddle, pair's complex or molecule with a partly filled d shell, where ωB97X-D3(BJ) finds that lower. Those states were tested for stability only in that functional, from which the others start. The d⁰ molecules of Cr, Ru and Os were tested too, unless a doubt says otherwise, but are taken as open shells only where all four functionals prefer that by 8 kJ/mol or more, since exact exchange favours it. Other singlet molecules are restricted and untested. r²SCAN has no exact exchange, and usually puts barriers too low. Spin–orbit coupling is left out, but for the levels of free O, OH and halogen atoms, which are from separate first-order PBE0 runs in our DFT code.", "CCSD(T)": "On restricted Hartree–Fock orbitals with a frozen core, in def2-TZVPP, plus MP2's change on going to def2-QZVPP. It isn't extrapolated to a complete basis. Transition metals' outer s and p shells, and the d shells of Ga to Br and In to I, are correlated in these valence bases with no counterpoise correction, which overbinds their saddles and complexes (by up to 26 kJ/mol, or 39%, in a few tests in MP2).", "thermal_terms": "Ideal gases at 1 bar, of rigid rotors with unscaled harmonic vibrations, each in one conformer. The entropy of modes under about 100 cm⁻¹ is damped by Grimme's formula. All the methods share these terms.", "rates": "Transition-state theory from the free reactants over each saddle, with Eckart's tunnelling. That is in series with their meeting, as hard spheres 5 Å across, and with the products' parting, by detailed balance with such a meeting (or for a single product, with its falling apart at kT/h). They're forward rates, in the limit of high pressure, with any complex in a steady state. An error of 10 kJ/mol changes one eightfold at 300 °C. The shared entropies' error can be tenfold too, and isn't in the spread."}, "known_errors": ["Against measurements on small molecules, ωB97M-V missed three of our five marks. Its reaction enthalpies are off by 7 kJ/mol on average (8%) in 27 cases with no transition metal, which passed, and by 20 (24%) in 14 with one, which missed. Its 16 rates of abstraction are off threefold on average, which passed. Its 12 other rates are off twentyfold, and their changes between like cases by 106%, which missed. The worst are its only two of transition metals: Ti(NMe2)4 with NH3 is ten million times too slow, for no known reason, and Fe(CO)4 with H2, which changes spin, 20,000 times too fast. Its 20 activation energies are off by 7 kJ/mol (42%), which missed. In that order CCSD(T), which lacks that Ti case, is off by 6%, 16%, elevenfold, eightfold and 21%. Four more cases have no calculated rate. Nearly all the rates are of silanes and germanes, and none is of Mo, W, Ru, Rh or Ir, nor of an exchange between centres, a silylation, an addition to an oxo or a transfer of O.", "In 47 random cases with a rate, most of them small, a separate search from other random starts gave one over ten times higher in 1 (2%), by 300,000 times, and over ten times lower in 2.", "DFT refines only the potential's lowest saddle for a stage, unless that fails. "], "molecules": {"RhCl3": {"spin": "singlet", "other_spins_over_it_kJ_mol": {"triplet": {"ωB97M-V": 8.6, "PW6B95-D3(BJ)": -3.1, "PBE0-D3(BJ)": -10.5, "r²SCAN-D4": -22.6}, "quintet": {"ωB97M-V": 30.4, "PW6B95-D3(BJ)": 22.2, "PBE0-D3(BJ)": 11.1, "r²SCAN-D4": -10.9}}, "reacting_bonds": ["Rh–Cl 2.16 Å, order 1.09"], "charges_e": ["Rh +0.47"], "dipole_D": 2.44, "symmetry_number": 3}, "SiH2Cl2": {"spin": "singlet", "reacting_bonds": ["Si–H 1.47 Å, order 0.94"], "charges_e": ["Si +0.35"], "dipole_D": 1.23, "symmetry_number": 2}, "RhHCl2": {"spin": "triplet", "other_spins_over_it_kJ_mol": {"singlet": {"ωB97M-V": 7.8, "PW6B95-D3(BJ)": 12.0, "PBE0-D3(BJ)": 18.5, "r²SCAN-D4": 26.8}}, "reacting_bonds": ["Rh–H 1.51 Å, order 0.94"], "charges_e": ["Rh +0.44"], "dipole_D": 0.22, "symmetry_number": 1}, "SiHCl3": {"spin": "singlet", "reacting_bonds": ["Si–Cl 2.03 Å, order 1.22"], "charges_e": ["Si +0.35"], "dipole_D": 0.83, "symmetry_number": 3}}, "reaction_enthalpy_at_298_K_kJ_mol": {"ωB97M-V": -118.0, "PW6B95-D3(BJ)": -109.8, "PBE0-D3(BJ)": -119.7, "r²SCAN-D4": -118.2, "CCSD(T)": -111.4, "range": "9.9 kJ/mol, 9% of their mean size", "signs": "agree"}, "of_which_zero_point_kJ_mol": -3.4, "reaction_entropy_at_298_K_J_mol_K": 11.9, "ωB97M-V_reaction_free_energy_at_1_bar_kJ_mol": {"100 °C": -122.5, "200 °C": -123.9, "300 °C": -125.4, "400 °C": -127.0}, "paths": [{"whole_spin": "singlet", "tries": 216, "path": "The lowest that one search found. A lower one may exist.", "another_search": "Those tries were in two searches, and the other's path is 1.6 powers of ten slower at 300 °C in ωB97M-V.", "stages": [{"saddle_between": "the reactants' complex and the products' complex, by descents in DFT", "imaginary_mode_cm-1": "46i", "enthalpy_over_the_free_reactants_at_298_K_kJ_mol": {"ωB97M-V": -71.3, "PW6B95-D3(BJ)": -69.6, "PBE0-D3(BJ)": -83.5, "r²SCAN-D4": -96.1, "CCSD(T)": -87.9, "range": "26.5 kJ/mol, 32% of their mean size", "signs": "agree"}, "of_which_zero_point_kJ_mol": 1.7, "entropy_at_298_K_J_mol_K": -184.9, "parting": ["Rh–Cl 2.30 Å, order 0.85", "Si–H 2.00 Å, order 0.22"], "forming": ["Rh–H 1.52 Å, order 0.70", "Si–Cl 2.98 Å, order 0.11"], "other_bonds_between_the_two": ["Rh–Si 2.19 Å, order 0.94", "Rh–H 1.78 Å, order 0.34"], "charge_on_the_first_reactants_atoms_e": -0.39, "structure_Å": "Rh 0.00 0.00 0.00; Cl 1.61 0.32 -1.51; Cl 1.27 -1.53 1.12; Cl -1.44 1.36 -1.18; Cl -2.35 2.33 1.86; Si -0.91 0.97 1.73; H 0.78 1.13 0.67; H -1.32 -0.44 1.10; Cl 0.00 0.86 3.49"}], "lowest_complexes_found": [{"what": "the products' complex", "enthalpy_over_the_free_reactants_at_298_K_kJ_mol": {"ωB97M-V": -200.1, "PW6B95-D3(BJ)": -196.7, "PBE0-D3(BJ)": -209.9, "r²SCAN-D4": -214.7, "range": "18.0 kJ/mol, 9% of their mean size", "signs": "agree"}, "entropy_at_298_K_J_mol_K": -173.2, "parting": ["Rh–Cl 2.51 Å, order 0.37", "Si–H 2.58 Å, order 0.03"], "forming": ["Rh–H 1.49 Å, order 0.92", "Si–Cl 2.08 Å, order 1.02"], "other_bonds_between_the_two": ["Rh–Si 2.31 Å, order 0.70", "Rh–H 1.69 Å, order 0.37"], "charge_on_the_first_reactants_atoms_e": -0.2}, {"what": "the reactants' complex", "enthalpy_over_the_free_reactants_at_298_K_kJ_mol": {"ωB97M-V": -63.2, "PW6B95-D3(BJ)": -68.0, "PBE0-D3(BJ)": -72.8, "signs": "agree"}, "entropy_at_298_K_J_mol_K": -171.1, "parting": ["Rh–Cl 2.22 Å, order 1.01", "Si–H 1.59 Å, order 0.59"], "forming": ["Rh–H 1.72 Å, order 0.33", "Si–Cl 3.04 Å, order 0.07"], "other_bonds_between_the_two": ["Rh–Si 2.43 Å, order 0.47", "Rh–Cl 2.54 Å, order 0.35"], "charge_on_the_first_reactants_atoms_e": -0.22}]}, {"whole_spin": "triplet", "tries": 240, "path": "The lowest found, which DFT didn't confirm whole, so it has no rate. A lower one may exist.", "stages": [{"saddle_between": "an intermediate that of the reacting bonds has only the old Rh–Cl and the new Rh–H and the products' complex, by descents in DFT", "imaginary_mode_cm-1": "81i", "enthalpy_over_the_free_reactants_at_298_K_kJ_mol": {"ωB97M-V": -35.2, "PW6B95-D3(BJ)": -40.7, "PBE0-D3(BJ)": -51.6, "r²SCAN-D4": -59.0, "CCSD(T)": -35.4, "range": "23.8 kJ/mol, 54% of their mean size", "signs": "agree"}, "of_which_zero_point_kJ_mol": 1.2, "entropy_at_298_K_J_mol_K": -164.4, "parting": ["Rh–Cl 2.34 Å, order 0.63", "Si–H 2.32 Å, order 0.07"], "forming": ["Rh–H 1.52 Å, order 0.84", "Si–Cl 2.26 Å, order 0.72"], "other_bonds_between_the_two": ["Rh–Si 2.63 Å, order 0.38"], "charge_on_the_first_reactants_atoms_e": -0.08, "spin_on_them": 2.02, "structure_Å": "Rh 0.00 0.00 0.00; Cl 1.73 1.34 0.32; Cl 0.00 -1.32 -1.87; Cl -2.17 -0.64 0.61; Cl -1.15 -2.53 2.91; Si -0.73 -2.35 0.93; H -1.48 -3.28 0.08; H 0.44 -0.41 1.39; Cl 1.23 -2.93 0.83"}]}], "rates": {"whole_spin": "singlet", "caution": "Some of these results are doubtful; see the notes after them.", "°C": [100, 200, 300, 400], "log10_rate_constant_cm3_per_molecule_and_s": {"ωB97M-V": [-9.6, -9.5, -9.7, -10.1], "PW6B95-D3(BJ)": [-9.6, -9.5, -9.7, -10.3], "PBE0-D3(BJ)": [-9.6, -9.5, -9.5, -9.6], "r²SCAN-D4": [-9.6, -9.5, -9.5, -9.5], "CCSD(T)": [-9.6, -9.5, -9.5, -9.5], "range": [0.0, 0.0, 0.2, 0.8]}, "ωB97M-V_log10_chance_per_collision": [0.0, 0.0, -0.2, -0.7], "ωB97M-V_limited_at_300_°C_by": "the reactants' meeting, so this is only a ceiling, and the need to line up can make the real rate far lower", "ωB97M-V_tunnelling_factor_at_the_highest_saddle": [1.0, 1.0, 1.0, 1.0], "notes_on_the_results": {"caution": ["The other search's path has a saddle, whose enthalpy in ωB97M-V is -50 kJ/mol over the free reactants, and gives a log10 rate constant of -11.2 at 300 °C. The path here may go through as narrow a pass, whose entropy its ceiling leaves out, so the real rate may be as low as that."]}}, "doubts": ["Some of these results are doubtful; see the notes after them."], "notes_on_the_results": {"doubts": ["RhCl3 is lower as a triplet in PW6B95-D3(BJ) (3 kJ/mol) and PBE0-D3(BJ) (10 kJ/mol) and r²SCAN-D4 (23 kJ/mol), but every method's values are for the singlet.", "RhCl3 is lower as a quintet in r²SCAN-D4 (11 kJ/mol), but every method's values are for the singlet.", "CCSD(T) is unsure for RhHCl2, whose T1 diagnostic is 0.063.", "In DFT the triplet path stops at an intermediate, and the rest of the way wasn't followed, so a higher saddle may have been missed.", "The rate is the singlet path's, which the products in their lowest spins can reach only by a change of spin. That crossing wasn't calculated, and can make it far slower, unless they can first form in that spin at little cost.", "Its highest saddle lies below the free reactants in electronic energy, where transition-state theory overstates the rate. No barrier was sought on the way into the complex before it.", "The other search's path has a saddle, whose enthalpy in ωB97M-V is -50 kJ/mol over the free reactants, and gives a log10 rate constant of -11.2 at 300 °C. The path here may go through as narrow a pass, whose entropy its ceiling leaves out, so the real rate may be as low as that."]}, "run_times": ["search over shapes, conformers and spins, with the learned potential OrbMol-v2, 4 runs (4 to 5 atoms): 13 to 26 s each on 4 vCPUs (AMD EPYC, Intel Xeon).", "ωB97X-D3(BJ) relaxations and vibrations, and single points in four functionals, in PySCF, 2 runs (4 atoms): 741 to 2,170 s each on 16 vCPUs (AMD EPYC, Intel Xeon).", "ωB97X-D3(BJ) relaxations and vibrations, and single points in four functionals, in PySCF (5 atoms): 66 s on 4 vCPUs (AMD EPYC).", "ωB97X-D3(BJ) relaxations and vibrations, and single points in four functionals, in PySCF (5 atoms): 83 s on 8 vCPUs (Intel Xeon).", "search for a reaction's path, with the learned potential OrbMol-v2, 4 runs (9 atoms): 266 to 382 s each on 16 vCPUs (AMD EPYC).", "ωB97X-D3(BJ) saddle search and vibrations, and single points in four functionals, in PySCF, 3 runs (9 atoms): 1,532 to 6,468 s each on 8 vCPUs (AMD EPYC).", "ωB97X-D3(BJ) relaxation of a complex, its vibrations, and single points in four functionals, in PySCF, 3 runs (9 atoms): 866 to 1,000 s each on 8 vCPUs (AMD EPYC).", "CCSD(T) in a triple-zeta basis, and MP2 in that and a quadruple-zeta one, in PySCF, 2 runs (9 atoms): 2,181 to 2,530 s each on 16 vCPUs (AMD EPYC).", "ωB97X-D3(BJ) relaxation of a complex, in PySCF (9 atoms): 457 s on 8 vCPUs (AMD EPYC).", "CCSD(T) in a triple-zeta basis, and MP2 in that and a quadruple-zeta one, in PySCF (9 atoms): 14,403 s on 32 vCPUs (Intel Xeon).", "CCSD(T) in a triple-zeta basis, and MP2 in that and a quadruple-zeta one, in PySCF, 2 runs (4 atoms): 411 to 468 s each on 8 vCPUs (AMD EPYC).", "CCSD(T) in a triple-zeta basis, and MP2 in that and a quadruple-zeta one, in PySCF, 2 runs (5 atoms): 63 to 143 s each on 4 vCPUs (AMD EPYC)."]}